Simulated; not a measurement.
{"material": "I4₁/amd Mo₂N(001) on F-43m BAs(100)", "family": "metals on semiconductors and insulators", "design": {"substrate": "BAs", "film": "Mo2N", "fit": 1}, "method": "One abrupt interface between two stoichiometric slabs in vacuum, at 0 K, with the film strained to the substrate. Indices are on the axes of each space group's standard setting. Each crystal was relaxed beforehand in r²SCAN+rVV10 in VASP. The learned potential PET-MAD ranked its faces and endings, and with D3 chose the arrangement, and but for magnetic metals and some other magnets set the film's thinning and inner displacements and each slab's far face, which DFT holds as they are. r²SCAN+rVV10 in our DFT code (PAW, 480 eV, dipole correction) relaxed up to 6 Å on each side of the interface, and the same atoms of each slab alone, for up to three pairs of endings. The values are those of the pair with the highest work of separation less the cost of its two cuts, which is the potential's less what the bare slabs gain in DFT. Band edges are those of the unstrained bulk crystals in HSE06, plus any spin–orbit shift from r²SCAN in VASP, lined up by the atoms' potentials in each slab's middle, and followed to the interface along any field there.", "check_against_measurements": {"summary": "The barriers were compared with published measurements on 249 pairs, whatever face was measured and with a pair's two barriers related by its measured gap, and were 0.45 eV off for electrons and 0.53 for holes (root mean square), with the largest misses on wide gaps. Their differences between two substrates under one metal beat predicting none, though for electrons only narrowly without the gaps of over 5 eV, but those between two metals on one substrate didn't: they were 0.44 eV off against 0.38, though 70% of those measured at 0.2 eV or more had the right sign. The works were compared with those of 62 pairs, mostly from liquid drops on ceramics or glass and then raised by 28% (the median by which the solid metals' calculated surface energies exceed their liquids' measured surface tensions), and were 0.76 J/m² too high on average, most of all on nitrides, SiC and diamond, and their differences were worse than predicting none (1.04 against 0.54 J/m²). The dipole is unchecked. Where two metals' barriers were calculated to differ by 0.65 eV or more, the measured difference was typically a third of that, so a ranking of metals is the calculation's, and may not hold in real contacts. The 25 electron barriers that were calculated at 0.6 eV or less, with 1.5 eV or more for holes, were 0.5 eV too low on average. About a fifth of the library was added after this comparison: most of its magnets, ordered alloys and semimetals, every crystal of over 24 atoms, and those with Pr, Nd or a noble gas. Eleven electron barriers with those metals, seven of them Cr's, were then 0.77 eV off, or 0.43 without Cr on BN, which was 2.2 eV too low. Three more were stopped unfinished.", "properties": {"electron barrier": {"bar": "missed, with an error in a change of substrate of 0.63 eV, against a bar of 0.40 and 1.31 for predicting no change", "least_change_taken_as_resolved": "0.65 eV"}, "hole barrier": {"bar": "missed, with an error in a change of substrate of 0.80 eV, against a bar of 0.40 and 1.71 for predicting no change", "least_change_taken_as_resolved": "0.8 eV"}}, "failed": {"a barrier's change between two metals on one substrate": "an error of 0.44 eV, against a bar of 0.40 and 0.38 for predicting no change", "work of separation": "an error in a change of 1.04 J/m², against a bar of 0.45 and 0.54 for predicting no change"}}, "known_limit": "Against measurements of liquid metals on crystals with a gap, this method's works of separation did worse than predicting no change. They are those of ideal, clean faces, and can be many times the measured ones, above all on diamond, SiC and nitrides. Our DFT code often warns that a k-mesh, which is shifted off Γ, lacks the crystal's symmetry. For 107 bulk crystals with that warning, the HSE06 gaps were within 0.1 eV of VASP's. Its effect on the slabs is untested.", "warnings": ["Nothing tests how far the two crystals would react in time, or whether this interface could be grown. Other faces, endings or oxygen contents can give very different values."], "caution": "Some of these results are doubtful; see the notes after them.", "substrate": {"formula": "BAs", "space_group": "F-43m", "lattice_lengths_A": [4.78, 4.78, 4.78], "face": "(100)", "cells_in_the_ending": 4, "outer_planes_before_relaxing": "B₂, As₄ at 1.2 Å, B₄ at 2.4 Å", "on_the_relaxed_bare_face": "each element's outermost atom lies at a depth of 0.0 Å for B and 0.6 Å for As", "hse06_gap_eV": 1.75, "r2scan_rvv10_gap_without_spin_orbit_coupling_eV": 1.34, "spin_orbit_coupling_included": true, "bare_ionisation_energy_eV": 5.19, "bare_electron_affinity_eV": 3.43}, "film": {"formula": "Mo2N", "space_group": "I4_1/amd", "lattice_lengths_A": [4.255, 4.255, 7.913], "face": "(001)", "cells_in_the_ending": 1, "outer_planes_before_relaxing": "Mo₂N, Mo₂N at 2.1 Å", "on_the_relaxed_bare_face": "each element's outermost atom lies at a depth of 0.0 Å for N and 0.3 Å for Mo", "note": "The lattice lengths are the unstrained crystal's, and the bare levels the strained film's.", "bare_work_function_eV": 3.75}, "fit": "5 cells of Mo₂N(001) on 8 of BAs(100), with [2-10] along [001], in 91.4 Å² and 250 atoms; the film is strained by +0.5% and +0.5% in the plane and −0.4% along its normal", "values": {"electron_barrier_eV": 1.39, "hole_barrier_eV": 0.37, "work_of_separation_J_per_m2": 2.67, "shortest_distance_across_A": 1.56, "interface_dipole_eV": -1.07}, "standard_errors": {}, "definitions": {"electron_barrier_eV": "The substrate's conduction edge less the Fermi level.", "hole_barrier_eV": "The Fermi level less the substrate's valence edge.", "work_of_separation_J_per_m2": "The energy to part the interface into two relaxed slabs, with the film still strained.", "shortest_distance_across_A": "The shortest distance between an atom of the substrate and one of the film.", "interface_dipole_eV": "How far joining raises the film's levels against the substrate's, from where a common vacuum level puts them."}, "search": ["the learned potential PET-MAD, with D3's dispersion, relaxed 32 placings of 2 pairs of endings, and has a work of separation of 2.89 J/m² for this one", "BAs(100) is made neutral by a partly filled outer plane, and ends, before relaxing and in 4 cells of its face, in B₂, As₄ at 1.2 Å, B₄ at 2.4 Å", "Mo₂N ends, before relaxing and in one cell of its face, in Mo₂N, Mo₂N at 2.1 Å"], "other_endings": ["in the same DFT with BAs ending in As₂, B₄ at 1.2 Å, As₄ at 2.4 Å, which ranks 0.24 J/m² behind: electron barrier 1.48 eV, hole barrier 0.28 eV, dipole −1.44 eV and work of separation 2.02 J/m², with a bare ionisation energy of 5.46 eV for BAs and Mo–As nearest across (its joined cell's furthest atom, of As, moved 1.03 Å; less sure, for states deep in a bare slab's gap)"], "bonding": "shortest distance across 1.56 Å (N–B, the film's atom first); contacts within 1.17 times their covalent radii and 0.7 Å of both atoms' shortest: N–B 1.1 per nm² at 1.56 Å, Mo–B 12.0 per nm² at 2.11–2.63 Å, Mo–As 10.9 per nm² at 2.56–2.98 Å", "structure": {"cell_A": [[6.761, 6.761, 0.0], [-6.761, 6.761, 0.0], [0.0, 0.0, 50.4]], "symbols": "B B As As As As B B B B As As As As B B B B As As As As B B B B As As As As B B B B As As As As B B B B As As As As B B B B As As As As B B B B As As As As B B B B As As As As B B B B As As As As B B B B As As As As B B B B As As As As B B B B As As As As B B B B As As As As B B B B As As As As B B B B As As As As B B B B As As As As B B B B As As As As B B B B As As As As B B B B As As As As B B Mo N Mo Mo N Mo Mo N Mo Mo N Mo Mo N Mo Mo N Mo Mo N Mo Mo N Mo Mo N Mo Mo N Mo Mo N Mo Mo N Mo Mo N Mo Mo N Mo Mo N Mo Mo N Mo Mo N Mo Mo N Mo Mo N Mo Mo N Mo Mo N Mo Mo N Mo Mo N Mo Mo N Mo Mo N Mo Mo N Mo Mo N Mo Mo N Mo Mo N Mo Mo N Mo", "substrate_atoms": 160, "positions_from_the_learned_potential_A": [[3.37, 3.38, 7.68], [-3.38, 6.76, 7.91], [-3.38, 8.5, 8.77], [3.38, 5.02, 8.77], [0.0, 8.82, 8.58], [0.0, 11.46, 8.58], [-1.57, 11.77, 9.92], [-1.57, 8.51, 9.92], [1.58, 5.01, 9.92], [1.58, 1.75, 9.92], [-1.71, 10.14, 11.16], [-1.65, 6.76, 11.05], [1.71, 3.38, 11.16], [-5.11, 6.76, 11.05], [-6.76, 6.76, 12.29], [0.0, 3.38, 12.31], [-3.38, 6.76, 12.24], [-3.38, 10.14, 12.34], [0.0, 5.07, 13.49], [0.0, 1.69, 13.49], [3.38, 5.07, 13.49], [-3.38, 8.45, 13.49], [1.69, 1.69, 14.68], [1.69, 5.07, 14.68], [-1.69, 8.45, 14.68], [5.07, 5.07, 14.68], [-5.07, 6.76, 15.88], [1.69, 3.38, 15.88], [-1.69, 6.76, 15.88], [-1.69, 10.14, 15.88], [3.38, 3.38, 17.07], [-3.38, 6.76, 17.07], [0.0, 3.38, 17.07], [0.0, 0.0, 17.07], [-3.38, 8.45, 18.27], [3.38, 5.07, 18.27], [0.0, 1.69, 18.27], [0.0, 5.07, 18.27], [5.07, 5.07, 19.46], [-1.69, 8.45, 19.46], [1.69, 5.07, 19.46], [1.69, 1.69, 19.46], [-1.69, 10.14, 20.66], [-1.69, 6.76, 20.66], [1.69, 3.38, 20.66], [-5.07, 6.76, 20.66], [0.0, 0.0, 21.85], [0.0, 3.38, 21.85], [-3.38, 6.76, 21.85], [3.38, 3.38, 21.85], [0.0, 5.07, 23.05], [-0.0, 1.69, 23.05], [3.38, 5.07, 23.05], [-3.38, 8.45, 23.05], [1.69, 1.69, 24.24], [1.69, 5.07, 24.24], [-1.69, 8.45, 24.24], [5.07, 5.07, 24.24], [-5.07, 6.76, 25.44], [1.69, 3.38, 25.44], [-1.69, 6.76, 25.44], [-1.69, 10.14, 25.44], [3.38, 3.39, 26.64], [-3.38, 6.77, 26.63], [0.01, 3.41, 26.6], [6.75, 6.76, 26.6], [-3.42, 8.47, 27.83], [3.41, 5.05, 27.88], [-0.02, 1.72, 27.74], [0.08, 5.08, 27.82], [5.12, 5.12, 29.07], [-1.74, 8.46, 29.0], [1.76, 4.97, 29.11], [1.61, 1.65, 28.98], [-1.52, 10.15, 30.2], [-1.8, 6.77, 30.16], [1.55, 3.19, 30.3], [-5.5, 6.7, 30.08], [3.3, 6.9, 31.85], [-2.14, 9.58, 32.07], [3.37, 10.14, 7.68], [3.38, 6.76, 7.91], [3.38, 8.5, 8.77], [-3.38, 5.02, 8.77], [0.0, 2.06, 8.58], [0.0, 4.7, 8.58], [-1.57, 5.01, 9.92], [-1.57, 1.75, 9.92], [1.58, 11.77, 9.92], [1.58, 8.51, 9.92], [-1.71, 3.38, 11.16], [5.11, 6.76, 11.05], [1.71, 10.14, 11.16], [1.65, 6.76, 11.05], [0.0, 6.76, 12.29], [0.0, 10.14, 12.31], [3.38, 6.76, 12.24], [-3.38, 3.38, 12.34], [0.0, 11.83, 13.49], [0.0, 8.45, 13.49], [-3.38, 5.07, 13.49], [3.38, 8.45, 13.49], [1.69, 8.45, 14.68], [1.69, 11.83, 14.68], [5.07, 8.45, 14.68], [-1.69, 5.07, 14.68], [1.69, 6.76, 15.88], [1.69, 10.14, 15.88], [5.07, 6.76, 15.88], [-1.69, 3.38, 15.88], [-3.38, 3.38, 17.07], [3.38, 6.76, 17.07], [0.0, 10.14, 17.07], [0.0, 6.76, 17.07], [3.38, 8.45, 18.27], [-3.38, 5.07, 18.27], [0.0, 8.45, 18.27], [0.0, 11.83, 18.27], [-1.69, 5.07, 19.46], [5.07, 8.45, 19.46], [1.69, 11.83, 19.46], [1.69, 8.45, 19.46], [-1.69, 3.38, 20.66], [5.07, 6.76, 20.66], [1.69, 10.14, 20.66], [1.69, 6.76, 20.66], [0.0, 6.76, 21.85], [0.0, 10.14, 21.85], [3.38, 6.76, 21.85], [3.38, 10.14, 21.85], [0.0, 11.83, 23.05], [0.0, 8.45, 23.05], [-3.38, 5.07, 23.05], [3.38, 8.45, 23.05], [1.69, 8.45, 24.24], [1.69, 11.83, 24.24], [5.07, 8.45, 24.24], [-1.69, 5.07, 24.24], [1.69, 6.76, 25.44], [1.69, 10.14, 25.44], [5.07, 6.76, 25.44], [-1.69, 3.38, 25.44], [3.37, 10.14, 26.64], [3.38, 6.76, 26.67], [-0.01, 10.1, 26.61], [0.02, 6.76, 26.63], [3.36, 8.46, 27.86], [-3.37, 5.08, 27.83], [-0.01, 8.42, 27.85], [-0.03, 11.79, 27.75], [-1.58, 5.12, 28.96], [-1.67, 1.78, 28.96], [1.61, 11.81, 28.92], [1.67, 8.42, 29.11], [-1.61, 3.5, 30.19], [5.44, 6.92, 30.14], [1.58, 10.19, 30.26], [1.84, 6.67, 30.26], [-3.44, 5.99, 31.21], [-3.4, 4.09, 31.04], [-3.48, 6.98, 42.43], [-1.4, 7.47, 42.72], [0.6, 1.41, 42.38], [-2.77, 4.84, 40.68], [-3.47, 6.82, 40.44], [-5.48, 6.13, 40.56], [-0.77, 5.52, 38.65], [-2.81, 4.81, 38.56], [-3.44, 6.85, 38.38], [-1.42, 7.53, 36.78], [-0.73, 5.52, 36.59], [-4.09, 8.88, 36.47], [-3.47, 6.87, 34.59], [-1.42, 7.54, 34.75], [0.67, 1.46, 34.41], [-2.74, 4.71, 32.97], [-3.35, 6.76, 32.5], [-5.44, 6.31, 32.64], [1.93, 4.28, 42.43], [4.01, 4.76, 42.72], [-0.75, 5.47, 42.38], [-4.13, 8.9, 40.68], [1.94, 4.12, 40.44], [-0.07, 3.42, 40.56], [-2.12, 9.57, 38.65], [-4.16, 8.86, 38.56], [1.96, 4.15, 38.38], [3.94, 4.81, 36.76], [-2.07, 9.57, 36.57], [1.32, 6.15, 36.48], [1.99, 4.13, 34.76], [4.04, 4.81, 34.69], [-0.64, 5.48, 34.49], [-4.2, 9.06, 32.63], [1.95, 4.24, 32.71], [-0.07, 3.37, 32.31], [-0.78, 12.39, 42.43], [-5.45, 6.11, 42.72], [3.3, 6.82, 42.38], [-0.07, 10.25, 40.68], [-0.77, 12.23, 40.44], [3.98, 4.78, 40.56], [1.93, 10.93, 38.65], [-0.1, 10.22, 38.56], [-0.74, 12.26, 38.38], [-5.49, 6.17, 36.8], [1.98, 10.92, 36.58], [5.38, 7.55, 36.5], [-0.71, 12.22, 34.51], [-5.48, 6.17, 34.77], [3.32, 6.87, 34.47], [-0.03, 10.22, 32.39], [-0.63, 12.27, 32.45], [4.07, 4.93, 32.68], [-2.13, 2.93, 42.43], [-0.05, 3.41, 42.72], [1.95, 10.88, 42.38], [5.34, 7.54, 40.68], [-2.12, 2.77, 40.44], [2.63, 8.83, 40.56], [0.58, 1.46, 38.65], [5.3, 7.51, 38.56], [-2.09, 2.8, 38.38], [-0.07, 3.47, 36.72], [0.64, 1.44, 36.56], [-2.74, 4.81, 36.46], [-2.03, 2.74, 34.87], [-0.03, 3.45, 34.61], [1.95, 10.95, 34.48], [5.31, 7.47, 32.65], [-2.02, 2.73, 32.83], [2.61, 8.97, 32.63], [0.57, 8.33, 42.43], [2.66, 8.82, 42.72], [-2.11, 9.52, 42.38], [1.28, 6.19, 40.68], [0.58, 8.18, 40.44], [-1.43, 7.48, 40.56], [3.28, 6.87, 38.65], [1.25, 6.16, 38.56], [0.61, 8.21, 38.38], [2.65, 8.9, 36.76], [3.33, 6.86, 36.56], [-0.04, 10.22, 36.5], [0.6, 8.25, 34.52], [2.65, 8.87, 34.68], [-2.06, 9.54, 34.47], [1.36, 6.23, 32.73], [0.61, 8.17, 32.44], [-1.37, 7.57, 32.67]], "relaxed_positions_A": [[3.37, 3.38, 7.68], [-3.38, 6.76, 7.91], [-3.38, 8.5, 8.77], [3.38, 5.02, 8.77], [0.0, 8.82, 8.58], [0.0, 11.46, 8.58], [-1.57, 11.77, 9.92], [-1.57, 8.51, 9.92], [1.58, 5.01, 9.92], [1.58, 1.75, 9.92], [-1.71, 10.14, 11.16], [-1.65, 6.76, 11.05], [1.71, 3.38, 11.16], [-5.11, 6.76, 11.05], [-6.76, 6.76, 12.29], [0.0, 3.38, 12.31], [-3.38, 6.76, 12.24], [-3.38, 10.14, 12.34], [0.0, 5.07, 13.49], [0.0, 1.69, 13.49], [3.38, 5.07, 13.49], [-3.38, 8.45, 13.49], [1.69, 1.69, 14.68], [1.69, 5.07, 14.68], [-1.69, 8.45, 14.68], [5.07, 5.07, 14.68], [-5.07, 6.76, 15.88], [1.69, 3.38, 15.88], [-1.69, 6.76, 15.88], [-1.69, 10.14, 15.88], [3.38, 3.38, 17.07], [-3.38, 6.76, 17.07], [0.0, 3.38, 17.07], [0.0, 0.0, 17.07], [-3.38, 8.45, 18.27], [3.38, 5.07, 18.27], [0.0, 1.69, 18.27], [0.0, 5.07, 18.27], [5.07, 5.07, 19.46], [-1.69, 8.45, 19.46], [1.69, 5.07, 19.46], [1.69, 1.69, 19.46], [-1.69, 10.14, 20.66], [-1.69, 6.76, 20.66], [1.69, 3.38, 20.66], [-5.07, 6.76, 20.66], [0.0, 0.0, 21.85], [0.0, 3.38, 21.85], [-3.38, 6.76, 21.85], [3.38, 3.38, 21.85], [0.0, 5.07, 23.05], [0.0, 1.69, 23.05], [3.38, 5.07, 23.05], [-3.38, 8.45, 23.05], [1.69, 1.69, 24.24], [1.69, 5.07, 24.24], [-1.69, 8.45, 24.24], [5.07, 5.07, 24.24], [-5.07, 6.76, 25.44], [1.69, 3.38, 25.44], [-1.69, 6.76, 25.44], [-1.69, 10.14, 25.44], [3.38, 3.38, 26.63], [-3.38, 6.77, 26.63], [0.01, 3.38, 26.62], [6.74, 6.76, 26.61], [-3.41, 8.46, 27.83], [3.4, 5.04, 27.86], [-0.02, 1.69, 27.8], [0.07, 5.06, 27.82], [5.09, 5.14, 29.09], [-1.72, 8.48, 29.01], [1.76, 4.94, 29.1], [1.65, 1.63, 29.02], [-1.54, 10.17, 30.23], [-1.67, 6.8, 30.19], [1.62, 3.19, 30.34], [-5.22, 6.66, 30.13], [3.39, 6.86, 31.67], [-2.05, 9.6, 32.15], [3.37, 10.14, 7.68], [3.38, 6.76, 7.91], [3.38, 8.5, 8.77], [-3.38, 5.02, 8.77], [0.0, 2.06, 8.58], [0.0, 4.7, 8.58], [-1.57, 5.01, 9.92], [-1.57, 1.75, 9.92], [1.58, 11.77, 9.92], [1.58, 8.51, 9.92], [-1.71, 3.38, 11.16], [5.11, 6.76, 11.05], [1.71, 10.14, 11.16], [1.65, 6.76, 11.05], [0.0, 6.76, 12.29], [0.0, 10.14, 12.31], [3.38, 6.76, 12.24], [-3.38, 3.38, 12.34], [0.0, 11.83, 13.49], [0.0, 8.45, 13.49], [-3.38, 5.07, 13.49], [3.38, 8.45, 13.49], [1.69, 8.45, 14.68], [1.69, 11.83, 14.68], [5.07, 8.45, 14.68], [-1.69, 5.07, 14.68], [1.69, 6.76, 15.88], [1.69, 10.14, 15.88], [5.07, 6.76, 15.88], [-1.69, 3.38, 15.88], [-3.38, 3.38, 17.07], [3.38, 6.76, 17.07], [0.0, 10.14, 17.07], [0.0, 6.76, 17.07], [3.38, 8.45, 18.27], [-3.38, 5.07, 18.27], [0.0, 8.45, 18.27], [0.0, 11.83, 18.27], [-1.69, 5.07, 19.46], [5.07, 8.45, 19.46], [1.69, 11.83, 19.46], [1.69, 8.45, 19.46], [-1.69, 3.38, 20.66], [5.07, 6.76, 20.66], [1.69, 10.14, 20.66], [1.69, 6.76, 20.66], [0.0, 6.76, 21.85], [0.0, 10.14, 21.85], [3.38, 6.76, 21.85], [3.38, 10.14, 21.85], [0.0, 11.83, 23.05], [0.0, 8.45, 23.05], [-3.38, 5.07, 23.05], [3.38, 8.45, 23.05], [1.69, 8.45, 24.24], [1.69, 11.83, 24.24], [5.07, 8.45, 24.24], [-1.69, 5.07, 24.24], [1.69, 6.76, 25.44], [1.69, 10.14, 25.44], [5.07, 6.76, 25.44], [-1.69, 3.38, 25.44], [3.37, 10.15, 26.62], [3.38, 6.76, 26.66], [-0.01, 10.13, 26.63], [0.02, 6.76, 26.64], [3.36, 8.48, 27.83], [-3.36, 5.07, 27.82], [-0.0, 8.44, 27.84], [-0.03, 11.83, 27.79], [-1.6, 5.12, 28.98], [-1.71, 1.8, 29.0], [1.64, 11.79, 28.92], [1.68, 8.43, 29.09], [-1.58, 3.5, 30.21], [5.03, 6.92, 30.19], [1.63, 10.18, 30.23], [1.81, 6.66, 30.21], [-3.43, 6.11, 31.16], [-3.38, 4.06, 31.03], [-3.47, 6.94, 42.48], [-1.38, 7.42, 42.77], [0.61, 1.37, 42.43], [-2.76, 4.79, 40.73], [-3.46, 6.78, 40.49], [-5.47, 6.08, 40.61], [-0.76, 5.47, 38.7], [-2.79, 4.76, 38.61], [-3.43, 6.81, 38.43], [-1.41, 7.49, 36.82], [-0.73, 5.47, 36.61], [-4.09, 8.86, 36.52], [-3.46, 6.81, 34.66], [-1.41, 7.49, 34.76], [0.73, 1.46, 34.42], [-2.75, 4.74, 32.92], [-3.31, 6.81, 32.55], [-5.44, 6.3, 32.66], [1.94, 4.23, 42.48], [4.03, 4.72, 42.77], [-0.74, 5.42, 42.43], [-4.11, 8.85, 40.73], [1.95, 4.08, 40.49], [-0.06, 3.38, 40.61], [-2.11, 9.53, 38.7], [-4.15, 8.82, 38.61], [1.98, 4.11, 38.43], [3.96, 4.78, 36.81], [-2.07, 9.51, 36.63], [1.32, 6.13, 36.52], [2.0, 4.09, 34.82], [4.0, 4.79, 34.73], [-0.62, 5.45, 34.5], [-4.14, 9.03, 32.66], [2.0, 4.22, 32.79], [-0.04, 3.45, 32.41], [-0.76, 12.35, 42.48], [-5.44, 6.07, 42.77], [3.32, 6.77, 42.43], [-0.05, 10.2, 40.73], [-0.75, 12.19, 40.49], [4.0, 4.73, 40.61], [1.95, 10.88, 38.7], [-0.09, 10.17, 38.61], [-0.73, 12.22, 38.43], [-5.49, 6.13, 36.82], [1.97, 10.87, 36.61], [5.39, 7.5, 36.52], [-0.74, 12.19, 34.59], [-5.48, 6.14, 34.78], [3.34, 6.86, 34.51], [0.06, 10.19, 32.38], [-0.57, 12.27, 32.52], [4.14, 4.92, 32.71], [-2.12, 2.88, 42.48], [-0.03, 3.36, 42.77], [1.96, 10.83, 42.43], [5.35, 7.5, 40.73], [-2.11, 2.72, 40.49], [2.65, 8.79, 40.61], [0.6, 1.42, 38.7], [5.32, 7.47, 38.61], [-2.08, 2.75, 38.43], [-0.05, 3.43, 36.74], [0.65, 1.39, 36.58], [-2.73, 4.76, 36.51], [-2.06, 2.71, 34.87], [-0.03, 3.42, 34.62], [2.04, 10.97, 34.5], [5.34, 7.46, 32.71], [-1.95, 2.72, 32.88], [2.71, 8.91, 32.7], [0.59, 8.29, 42.48], [2.67, 8.77, 42.77], [-2.09, 9.48, 42.43], [1.3, 6.15, 40.73], [0.6, 8.13, 40.49], [-1.41, 7.43, 40.61], [3.3, 6.82, 38.7], [1.26, 6.12, 38.61], [0.63, 8.16, 38.43], [2.64, 8.85, 36.8], [3.34, 6.81, 36.61], [-0.05, 10.19, 36.54], [0.63, 8.13, 34.57], [2.63, 8.87, 34.72], [-2.06, 9.49, 34.53], [1.43, 6.21, 32.71], [0.7, 8.19, 32.49], [-1.29, 7.61, 32.71]], "largest_force_eV_per_A": 0.056}, "notes_on_the_results": {"warnings": ["The slab of BAs carries a field, by which its levels are put 0.14 eV higher at the interface than in its middle. The values are less sure for that.", "Alone, the slab of BAs has states deep in its gap, as a face that isn't fully reconstructed does. Its bare levels, the dipole and the work may therefore be far from a real surface's, and so may the line-up where the crystals hardly bond.", "The joined cell has rearranged, moving an atom of B in BAs by 1.6 Å, and another search could end elsewhere.", "The crystals have begun to react or mix, and the values include that. These atoms have lost at least half of their shortest bonds to their own crystal, and are bonded to the other: 1 B of BAs (from As to Mo)."]}, "run_times": ["structure search with the learned potential PET-MAD and D3 (250 atoms): 852 s on 16 vCPUs (AMD EPYC).", "r²SCAN+rVV10 potentials and edges of a bulk crystal in our DFT code (2 atoms): 4 s on 16 vCPUs (AMD EPYC).", "HSE06 band edges of a bulk crystal in our DFT code (2 atoms): 8 s on 16 vCPUs (Intel Xeon).", "r²SCAN+rVV10 relaxation of a slab in our DFT code, 5 runs (90 to 250 atoms): 241 to 2,601 s each on 16 vCPUs (AMD EPYC, Intel Xeon).", "r²SCAN+rVV10 single point of a slab in our DFT code, 2 runs (250 atoms): 315 to 898 s each on 60 vCPUs (AMD EPYC, Intel Xeon).", "r²SCAN+rVV10 single point of a slab in our DFT code, 3 runs (90 to 160 atoms): 118 to 310 s each on 16 vCPUs (AMD EPYC, Intel Xeon)."]}